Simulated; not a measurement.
{"formula": "Fr2TaBr6", "space_group": "Fm-3m", "property": "Bader charges", "method": {"name": "r²SCAN+rVV10, with Bader's analysis of the density", "program": "our DFT code", "known_error": "In our tests on over 100 crystals, our DFT code's and VASP's mean charges of an element differed by 0.01 e in the median, and by about 0.3 e at most, in perchlorates, where our DFT code's match a calculation with all the electrons."}, "notes": ["A Bader charge is not an oxidation state: in a salt it's usually smaller, and in an alloy it also counts how the atoms share the space.", "Our own script averages the atoms' charges, and gives any maximum of the density on a bond between two like atoms of a non-metal or metalloid to those atoms.", "The values leave out spin–orbit coupling.", "The remaining notes are on the crystal's structure and ground state.", "Nearly all the compounds of Fr from which the hull is built are copies of like elements' compounds, so a missing competing phase is likelier than usual.", "Without a U, the gap in r²SCAN+rVV10 of a compound with moments on an open d shell can be several times too narrow.", "The magnetic orders were compared without spin–orbit coupling, which is strong on Ta, and can change which is lowest.", "r²SCAN+rVV10 can choose the wrong magnetic order, or give one to a crystal that really has none."], "caution": "The crystal's structure or ground state is in some doubt; see the notes after the results.", "structure": {"cell": {"a": 10.806}, "sites": [["Fr", "8c", 0.25, 0.25, 0.25], ["Ta", "4a", 0, 0, 0], ["Br", "24e", 0.2383, 0, 0]], "relaxed_in": "r²SCAN+rVV10", "starting_structure": "a guess, made by putting other elements into another crystal's structure, with its cell estimated from like compounds, by learned potentials and a fit to DFT's volumes"}, "values": {"mean_charges_e": {"Fr": 0.86, "Ta": 2.06, "Br": -0.63}, "mean_basin_volumes_Å3": {"Fr": 40.5, "Ta": 13.5, "Br": 36.6}}, "ground_state": {"method": "r²SCAN+rVV10", "program": "our DFT code", "energy_above_hull_meV_per_atom": 0, "magnetic_order": "ferromagnetic"}, "notes_on_the_results": {"notes": ["The remaining notes are on the crystal's structure and ground state.", "A distortion to a lower symmetry strains the crystal by up to 0.6% and shifts atoms by up to 0.02 Å, which is averaged out in the structure that is given."]}, "run_times": {"this_property": ["Our DFT code, r²SCAN+rVV10 single point with Bader charges (9 atoms, 5×5×5 k-mesh, spin-polarised): 1.7 min on 4 vCPUs (Intel Xeon)."]}}